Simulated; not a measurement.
{"series": "Ordered monolayers: R–PO(OH)₂ → RPO₃* + H₂; bare Ir(111); 3.93 molecules per nm²", "what_changes": "the tail", "about": "These values are gathered from the members' own records, and the series may have further members that aren't given here. A pair of members is compared in the methods that have both. The methods disagree on it if two put it in opposite orders, each by more than any stated margin, and it's otherwise too close to tell if one is within that margin. Signs are counted likewise. A percentage is null where the mean size is within the margin. Agreement between methods doesn't show that they're right.", "quantities": [{"quantity": "the energy of the equation, per molecule, in eV"}, {"quantity": "the change of work function, in eV", "methods_and_checks": ["Plane-wave PAW DFT in VASP 6.6.1, at 0 K with no vibrations. rev-vdW-DF2 relaxed the structures, and r²SCAN+rVV10, optB88-vdW and BEEF-vdW are single points on those. These calculations missed our marks against measured monolayers, as their changes of work function are off by 69 to 87%, mostly too negative, and their energies are unchecked. A second, harder search of 55 random layers found a packing over 0.1 eV lower for 3 of them, by up to 0.3 eV (16%). It moved their changes of work function, which depend strongly on the packing, by about 0.14 eV (12%) on average, and by up to 1.6 eV."], "members": [{"member": "R = phenyl", "rev-vdW-DF2": -1.9, "r²SCAN+rVV10": -1.8, "optB88-vdW": -1.83, "BEEF-vdW": -1.68}, {"member": "R = octyl", "rev-vdW-DF2": -1.72, "r²SCAN+rVV10": -1.6, "optB88-vdW": -1.65, "BEEF-vdW": -1.49}, {"member": "R = dodecyl", "rev-vdW-DF2": -1.72, "r²SCAN+rVV10": -1.61, "optB88-vdW": -1.64, "BEEF-vdW": -1.49}, {"member": "R = octadecyl", "rev-vdW-DF2": -1.73, "r²SCAN+rVV10": -1.63, "optB88-vdW": -1.66, "BEEF-vdW": -1.5}], "agreement": {"margin": 0.3, "all methods": {"on_each_member's_sign": {"agree": 4, "disagree": 0}, "on_each_pair's_order": {"agree": 0, "disagree": 0, "too_close_to_tell": 6}}, "r²SCAN+rVV10 against rev-vdW-DF2": {"on_each_member's_sign": {"agree": 4, "disagree": 0}, "on_each_pair's_order": {"agree": 0, "disagree": 0, "too_close_to_tell": 6}, "mean_difference": 0.107, "mean_absolute_difference_as_percent_of_the_mean_size": 6.1, "mean_absolute_difference_in_changes_between_members_as_percent_of_their_mean_size": null}, "optB88-vdW against rev-vdW-DF2": {"on_each_member's_sign": {"agree": 4, "disagree": 0}, "on_each_pair's_order": {"agree": 0, "disagree": 0, "too_close_to_tell": 6}, "mean_difference": 0.0725, "mean_absolute_difference_as_percent_of_the_mean_size": 4.1, "mean_absolute_difference_in_changes_between_members_as_percent_of_their_mean_size": null}, "BEEF-vdW against rev-vdW-DF2": {"on_each_member's_sign": {"agree": 4, "disagree": 0}, "on_each_pair's_order": {"agree": 0, "disagree": 0, "too_close_to_tell": 6}, "mean_difference": 0.227, "mean_absolute_difference_as_percent_of_the_mean_size": 12.9, "mean_absolute_difference_in_changes_between_members_as_percent_of_their_mean_size": null}}}]}